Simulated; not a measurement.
{"formula": "La2ZnIn3", "space_group": "Cm", "property": "magnetic ground state among collinear orders", "method": {"name": "r²SCAN", "program": "dft", "known_error": "On metals with no moment on V to Ni or in an f shell in our tests, it told rightly whether a magnet has a net moment or is an antiferromagnet in 4 of 7, gave moments to 7 of 18 that have no magnetic order, and made weak magnets' moments several times too large. Its competing phases and elements may have used any of our builds. Put on one zero, their energies agreed within 0.13 meV per atom in nine of ten, but about one magnetic run in fifty ended in another state."}, "notes": ["The moments are spins alone, and a site's is that within a sphere whose radius is about 0.4 of its atom's shortest bond.", "A label such as La1 counts that element's sites, in the structure's order.", "The polarisation is averaged over about 0.1 eV.", "r²SCAN can give a metal moments that are too large, or that the real one lacks, and can choose the wrong order."], "caution": "Some of these results are doubtful; see the notes after them.", "values": {"magnetic_order": "ferromagnetic", "kind_of_order_is_decided_in_this_method": true, "net_moment_μB_per_formula_unit": 1.05, "magnetisation_T": 0.076, "site_moments_μB": {"La1": 0.2, "La2": 0.2}, "spin_polarisation_at_fermi_level_percent": 22, "list_of_orders": [{"order": "parallel spins", "energy_meV_per_magnetic_atom": 0}, {"order": "no moments", "energy_meV_per_magnetic_atom": 34}]}, "structure": {"cell": {"a": 11.519, "b": 4.872, "c": 7.902, "beta": 133.3}, "sites": [["La", "2a", 0, 0, 0], ["La", "2a", 0.0668, 0, 0.5656], ["Zn", "2a", 0.3638, 0, 0.5521], ["In", "2a", 0.3708, 0, 0.1722], ["In", "2a", 0.6818, 0, 0.9658], ["In", "2a", 0.707, 0, 0.4096]], "relaxed_in": "r²SCAN", "starting_structure": "a guess, made by putting other elements into another crystal's structure, and relaxing or resizing it with learned potentials"}, "ground_state": {"method": "r²SCAN", "program": "dft", "energy_above_hull_meV_per_atom": 13}, "notes_on_the_results": {"notes": ["By their coarse meshes of k-points, the list's energies can be several meV off.", "This is the lowest state found from 13 collinear starts. The list's distances and energies, per La, are from rougher runs with fewer k-points, on the structure relaxed from parallel spins. With the two compared states relaxed and with the full k-points, the best other state lies 18.9 meV per La higher."]}}